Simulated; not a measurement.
{"formula": "Cu10Zn", "space_group": "C2/m", "property": "plasma frequency and Fermi velocity", "method": {"name": "r²SCAN", "program": "The DFT code and BoltzTraP2 26.3.1", "known_error": "In our tests on 28 metals, its plasma frequencies missed the measured ones by 13% in the median and were mostly too high, most of all in the magnets Fe and FeSn, at 1.7 and 2.6 times the measured."}, "notes": ["BoltzTraP2 interpolated the bands from 9898 irreducible k-points. The sums over the Fermi surface are at 300 K, without spin–orbit coupling. The plasma frequency is Drude's, unscreened. All electrons are taken to have one mean free path λ, which isn't calculated. Correlations that make electrons heavier are left out."], "values": {"plasma_frequency_eV": 8.57, "rms_fermi_velocity_1e5_m_per_s": 10.7, "resistivity_times_mean_free_path_1e-16_ohm_m2": 7.38, "lowest_plasma_frequency_eV": 8.42, "highest_plasma_frequency_eV": 8.68, "resistivity_times_mean_free_path_along_best_axis_1e-16_ohm_m2": 7.21, "resistivity_times_mean_free_path_along_worst_axis_1e-16_ohm_m2": 7.68}, "structure": {"cell": {"a": 12.951, "b": 3.604, "c": 5.672, "beta": 105.29}, "sites": [["Cu", "4i", 0.0915, 0, 0.4565], ["Cu", "4i", 0.183, 0, 0.9097], ["Cu", "4i", 0.2729, 0, 0.3642], ["Cu", "4i", 0.3624, 0, 0.8159], ["Cu", "4i", 0.4537, 0, 0.2747], ["Zn", "2a", 0, 0, 0]], "relaxed_in": "r²SCAN", "starting_structure": "a guess, made by putting other elements into another crystal's structure, and relaxing or resizing it with learned potentials"}, "ground_state": {"method": "r²SCAN", "program": "dft", "energy_above_hull_meV_per_atom": 2, "magnetic_order": "none"}, "notes_on_the_results": {"notes": ["The plasma frequency is 8.68 eV at 12° from the normal to the ab plane, 8.61 along b and 8.42 at 12° from a, with a root mean square of 8.57. On their own k-mesh, these sums have 0.28 states per eV and atom at the Fermi level.", "The resistivity times λ is 7.21 × 10⁻¹⁶ Ω m² at 16° from the normal to the ab plane, 7.27 along b and 7.68 at 16° from a, with a harmonic mean of 7.38."]}, "run_times": {"this_property": ["r²SCAN single point with band energies, 27 runs (11 atoms, 405 k-points): from 16 s to 28 s (both of those: bands at 707 k-points) on 16 vCPUs (AMD EPYC), summing to 10 min.", "BoltzTraP2, band interpolation and Boltzmann transport, 3 runs (11 atoms, 6 bands): from 13 s (168 irreducible k-points) to 23 s (1,217 irreducible k-points) on 4 vCPUs (AMD EPYC), summing to 50 s.", "BoltzTraP2, band interpolation and Boltzmann transport, 2 runs (11 atoms, 6 bands): 2.2 min (3,724 irreducible k-points) and 9.1 min (9,898 irreducible k-points) on 32 vCPUs (AMD EPYC).", "Together these used 8.8 vCPU-hours."]}}